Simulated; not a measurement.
{"formula": "Tl4InSbCl12", "space_group": "P4/mmm", "property": "effective masses", "method": {"name": "r²SCAN+rVV10 without spin–orbit coupling or phonons, as the bare bands' conductivity masses, averaged over each edge's carriers at 300 K", "program": "The DFT code and BoltzTraP2 26.3.1", "known_error": "In our tests against HSE06 with spin–orbit coupling, r²SCAN's mean masses were 8% off for the electrons of 12 semiconductors and 13% off for the holes of nine, which were mostly too light."}, "notes": ["A carrier's mass is the harmonic mean over directions.", "The distance to the next band is the least at one k-point, among the states within 0.1 eV of the edge.", "Spin–orbit coupling splits a degenerate valence top, and can make the holes' density-of-states mass lighter.", "The calculated cell is nearly 2 copies of a smaller one. That folds the bands, so the next band can be the same one, brought from another wavevector.", "The remaining notes are on the crystal's structure and ground state.", "Without spin–orbit coupling, the gap in r²SCAN+rVV10 of a halide of Tl or Pb is typically about 10% too narrow."], "values": {"electron_mass_mₑ": 0.79, "electron_masses_by_direction_mₑ": {"in the ab plane": 0.74, "along c": 0.9}, "electron_density_of_states_mass_mₑ": 0.73, "effective_density_of_conduction_states_at_300_K_per_cm3": 1.6e+19, "distance_to_the_next_conduction_band_eV": 2.66, "hole_mass_mₑ": 2.0, "hole_masses_by_direction_mₑ": {"in the ab plane": 1.5, "along c": 5.6}, "hole_density_of_states_mass_mₑ": 4.2, "effective_density_of_valence_states_at_300_K_per_cm3": 2.2e+20, "distance_to_the_next_valence_band_eV": 0.0}, "structure": {"cell": {"a": 6.998, "c": 9.907}, "sites": [["Tl", "4i", 0, 0.5, 0.2191], ["In", "1a", 0, 0, 0], ["Sb", "1d", 0.5, 0.5, 0.5], ["Cl", "2g", 0, 0, 0.2524], ["Cl", "2h", 0.5, 0.5, 0.2581], ["Cl", "4j", 0.254, 0.254, 0], ["Cl", "4k", 0.259, 0.259, 0.5]], "relaxed_in": "r²SCAN+rVV10", "starting_structure": "a guess, made by putting other elements into another crystal's structure, and relaxing or resizing it with learned potentials"}, "ground_state": {"method": "r²SCAN+rVV10", "program": "dft", "energy_above_hull_meV_per_atom": 0, "magnetic_order": "none"}, "notes_on_the_results": {"notes": ["Two bands meet at the valence top, to within 5 meV."]}, "run_times": {"this_property": ["r²SCAN+rVV10 single point with band energies, 5 runs (18 atoms, 36 k-points): from 10 s (bands at 20 k-points) to 44 s (bands at 320 k-points) on 16 vCPUs (Intel Xeon), summing to 2.5 min.", "BoltzTraP2, band interpolation and Boltzmann transport (18 atoms, 8 bands, 347 irreducible k-points): 4 s on 4 vCPUs (AMD EPYC).", "Together these used 41 vCPU-minutes."]}}